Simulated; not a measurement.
{"property": "local vibrational modes of a defect", "host": "zinc-blende GaAs", "formula": "GaAs", "defect": "an interstitial H paired with an interstitial H", "symbol": "H_i–H_i", "charge": "0", "space_group_of_the_host": "F-43m", "series": ["Local modes of an interstitial H paired with another defect, in zinc-blende GaAs", "Local modes of H_i–H_i in zinc-blende GaAs, by charge", "Local modes of H_i–H_i(0) across hosts"], "method": "Every value is calculated by DFT, and not measured, in the plane-wave PAW program VASP 6.6.1, and is in the meta-GGA r²SCAN unless it's under another method's name. The cell has 64 sites, on the lattice of r²SCAN in our DFT code, with a shifted 2×2×2 k-mesh, a cutoff of 500 eV and the PAW files As_GW, Ga_d_GW and H_GW. Each run began with a rough one in PBEsol. The form and spin that it starts from were the lowest at this charge in HSE06, in a search of many sites, shapes and spins in our DFT code, on an earlier build, in which this charge is stable for some Fermi levels. That leaves out states whose carrier spreads into the host's bands. Such a search misses a lower form in about 4% of cases. r²SCAN relaxed that start, and moved each light atom (H#2 and H#1) by ±0.02 Å along three axes. The other force constants began as the perfect supercell's in r²SCAN, with guessed springs for new bonds. Those that a local mode needs were then calculated, by further moves along it, until at least 95% of it lay along calculated moves. That analysis is by our own code. To compare methods, r²SCAN, the screened hybrid HSE06 and the GGAs PBEsol and RPBE were each set to relax the defect in a cell of 64 sites with one k-point, and to move it there along the highest of those modes, up to three (only the highest of a degenerate set), allowing for a small change in their shape. All keep that one lattice. Each method's own would change its values. A stretch's anharmonic levels solve Schrödinger's equation on r²SCAN's curve along that mode alone. That leaves out its coupling to bends, rotation and the neighbours' own motion, which matters most for H between two atoms or in a strong hydrogen bond. There is no dispersion term, spin–orbit coupling, temperature or zero-point expansion of the lattice.", "lab_check": "For modes of H, r²SCAN passed a check against 43 measured lines, mostly stretches, in Si, Ge, III–V and II–VI compounds and oxides. Taking the anharmonic fundamental where one is given, it was 3.3% off on average and 12% at worst, and its changes between defects in one host were 15% off, with the right sign in all 61 that were over 3%. Ten of those stretches have only a harmonic value, which was 5% too high on average. With the same anharmonic shifts, HSE06 was about 4% off (mostly too high), PBEsol 6% (mostly too low) and RPBE 3%. Over both H and heavier atoms, 45 isotope shifts were 4.6% off. Most of the measured lines were read in abstracts, reviews and tables, and no mode in a gap of the host's bands was among them.", "known_error": "No larger cell was tried in this host. In silicon, a cell of this size with this k-mesh mostly gave wavenumbers up to 3% lower than one of 216 sites, and another structure for H beside Pt or Ag. Harder PAW files at 950 eV changed 115 defects' modes by 0.5% on average and 7% at most. Moving every atom changed three defects' by at most 0.2%. A mode near a band's edge can count as local in one cell and not in another, and one can be missed if it's weakly localised, above all in a gap, or if it lies mostly on a displaced neighbour. Under 1,000 cm⁻¹ HSE06's values, which come from its forces, are now and then rough. ", "definitions": "A local mode here lies outside the perfect crystal's phonon bands (over 1% above their top, or in a gap and 2.5% clear of them), and has at least 30% of its kinetic energy on the light atoms and their neighbours. The defect's other atoms may have modes of their own, which are given apart, and only where they were calculated and lie over 2% above the bands. The point group is that of the atoms within about 3 Å of the defect, to 0.05 Å. Modes that it makes degenerate are given as one, at their mean, since the cell's shape and its k-points can split them, and can lower the point group too. Wavenumbers are harmonic unless they're called anharmonic, and are for each element's commonest isotope. Whether a mode shows in infrared absorption or Raman scattering isn't calculated. A light atom's force constants and own wavenumbers are with every other atom held, along its three principal axes, and aren't lines of a spectrum. Its quartiles are those of the wavenumbers among which its kinetic energy along that axis is shared once all atoms move. Inside the host's bands these are rough, since they rest mostly on the perfect crystal's force constants, and are no sharp lines. A small v is a vacancy.", "structure_in_r²SCAN": {"shape": "One H lies between the sites, with 1 H at 0.75 Å, 2 Ga at 2.28 to 2.34 Å and 1 As at 2.48 Å. One H lies between the sites, with 1 H at 0.75 Å, 3 Ga at 2.31 to 2.69 Å and 1 As at 2.48 Å. Those two atoms are 0.75 Å apart.", "point_group": "Cs, but within 0.15 Å of D2d", "atoms_Å": {"H#1": "0.000 0.000 0.000", "H#2": "-0.067 -0.744 -0.058"}, "largest_force_left_eV/Å": 0.007}, "electrons_in_r²SCAN": {"net_spin_μB": 0, "least_gap_within_one_spin_at_the_k_point_eV": 1.69, "energies_of_other_net_spins_above_it_unrelaxed_with_64_sites_and_one_k_point_eV": {"2 μB": 1.63}}, "top_of_the_host's_phonon_bands_in_r²SCAN": "285 cm⁻¹, from the force constants of a perfect cell of 216 sites. Those lack the long-range field of the longest longitudinal optical waves, which may lie higher, or in a gap. Without that field a gap among the optical bands can also close, and a mode in it then isn't listed.", "local_modes": [{"r²SCAN_wavenumber_cm⁻¹": 4127, "degeneracy": 1, "lies": "1347% above the host's phonon bands", "motion": "It mainly stretches H#1–H#2.", "shares_of_its_kinetic_energy": {"H#1": 0.5, "H#2": 0.5}, "moves_for_a_longest_of_1": {"H#1": "0.09 0.99 0.08", "H#2": "-0.09 -0.99 -0.08"}, "changes_of_bonds_with_those_moves": {"H#1–H#2": 2.0}, "direction_of_H#2's_move": "7° from a ⟨100⟩ direction", "isotopes_in_r²SCAN": [{"change": "D in place of H at H#2 and H#1", "wavenumber_cm⁻¹": 2919, "shift_cm⁻¹": -1207.6, "ratio_of_H's_to_D's": 1.414}], "anharmonic_in_r²SCAN": {"fundamental_cm⁻¹": 3826, "change_from_the_harmonic_%": -7.3, "first_overtone_cm⁻¹": 7339, "fundamental_with_D_cm⁻¹": 2770, "ratio_of_H's_to_D's": 1.381, "change_in_H#2–H#1_in_Å_and_energy_in_eV": ["-0.324 4.238", "-0.162 0.625", "0.000 0.000", "0.162 0.291", "0.324 0.846", "0.486 1.410", "0.648 1.900"]}, "by_method_with_64_sites_and_one_k_point_cm⁻¹": {"r²SCAN": 4142, "HSE06": 4128, "PBEsol": 3801, "RPBE": 4041}, "methods'_range_as_%_of_their_mean": 8.5}, {"r²SCAN_wavenumber_cm⁻¹": 712, "degeneracy": 1, "lies": "150% above the host's phonon bands", "motion": "The H₂ molecule mainly rattles as a whole.", "shares_of_its_kinetic_energy": {"H#1": 0.54, "H#2": 0.45}, "moves_for_a_longest_of_1": {"H#1": "-0.35 -0.02 -0.94", "H#2": "0.20 -0.07 -0.89"}, "direction_of_H#1's_move": "21° from a ⟨100⟩ direction", "isotopes_in_r²SCAN": [{"change": "D in place of H at H#2 and H#1", "wavenumber_cm⁻¹": 506, "shift_cm⁻¹": -205.9, "ratio_of_H's_to_D's": 1.407}], "by_method_with_64_sites_and_one_k_point_cm⁻¹": {"r²SCAN": 712, "HSE06": 725, "PBEsol": 689, "RPBE": 706}, "methods'_range_as_%_of_their_mean": 5.1}, {"r²SCAN_wavenumber_cm⁻¹": 710, "degeneracy": 1, "lies": "149% above the host's phonon bands", "motion": "The H₂ molecule mainly rattles as a whole.", "shares_of_its_kinetic_energy": {"H#2": 0.54, "H#1": 0.45}, "moves_for_a_longest_of_1": {"H#1": "-0.88 -0.03 -0.20", "H#2": "-0.93 -0.07 0.36"}, "direction_of_H#2's_move": "21° from a ⟨100⟩ direction", "isotopes_in_r²SCAN": [{"change": "D in place of H at H#2 and H#1", "wavenumber_cm⁻¹": 505, "shift_cm⁻¹": -205.3, "ratio_of_H's_to_D's": 1.407}], "by_method_with_64_sites_and_one_k_point_cm⁻¹": {"r²SCAN": 718, "HSE06": 739, "PBEsol": 694, "RPBE": 700}, "methods'_range_as_%_of_their_mean": 6.3}, {"r²SCAN_wavenumber_cm⁻¹": 619, "degeneracy": 1, "lies": "117% above the host's phonon bands", "motion": "The H₂ molecule mainly rattles as a whole.", "shares_of_its_kinetic_energy": {"H#2": 0.49, "H#1": 0.49}, "moves_for_a_longest_of_1": {"H#1": "0.05 -0.99 0.04", "H#2": "0.06 -1.00 0.05"}, "direction_of_H#2's_move": "5° from a ⟨100⟩ direction", "isotopes_in_r²SCAN": [{"change": "D in place of H at H#2 and H#1", "wavenumber_cm⁻¹": 442, "shift_cm⁻¹": -177.1, "ratio_of_H's_to_D's": 1.401}]}], "light_atoms_in_r²SCAN": [{"atom": "H#2", "neighbours_Å": {"H#1": 0.749}, "principal_axes": [{"axis": "0.09 0.99 0.08", "force_constant_eV/Å²": 32.3, "own_wavenumber_cm⁻¹": 2950}, {"axis": "0.70 -0.01 -0.72", "force_constant_eV/Å²": 1.48, "own_wavenumber_cm⁻¹": 632}, {"axis": "0.71 -0.12 0.69", "force_constant_eV/Å²": 0.53, "own_wavenumber_cm⁻¹": 377}], "harmonic_zero_point_energy_saved_by_D_meV": 57}, {"atom": "H#1", "neighbours_Å": {"H#2": 0.749}, "principal_axes": [{"axis": "-0.09 -0.99 -0.08", "force_constant_eV/Å²": 32.3, "own_wavenumber_cm⁻¹": 2951}, {"axis": "0.70 -0.12 0.71", "force_constant_eV/Å²": 1.46, "own_wavenumber_cm⁻¹": 628}, {"axis": "0.71 -0.01 -0.70", "force_constant_eV/Å²": 0.53, "own_wavenumber_cm⁻¹": 377}], "harmonic_zero_point_energy_saved_by_D_meV": 57}], "bonds_by_method_with_64_sites_and_one_k_point_Å": {"H#1–H#2": {"r²SCAN": 0.749, "HSE06": 0.754, "PBEsol": 0.78, "RPBE": 0.756}}, "host_crystal": {"primitive_cell_Å": ["2.8340 -2.8341 0.0000", "-2.8340 0.0000 -2.8340", "2.8340 2.8341 0.0000"], "supercell_matrices": {"64 sites": [[2, 4, 2], [2, 0, 2], [2, 0, -2]]}}, "run_times": ["r²SCAN relaxation, force constants and local modes, in VASP, in the small cell, on a 2×2×2 k-mesh (66 atoms): 4,559 s on 32 vCPUs (Intel Xeon).", "r²SCAN relaxation and displacements, in VASP, in the small cell (66 atoms): 1,993 s on 16 vCPUs (AMD EPYC).", "HSE06 relaxation and displacements, in VASP, in the small cell (66 atoms): 1,731 s on 32 vCPUs (Intel Xeon).", "PBEsol relaxation and displacements, in VASP, in the small cell (66 atoms): 581 s on 16 vCPUs (AMD EPYC).", "RPBE relaxation and displacements, in VASP, in the small cell (66 atoms): 774 s on 16 vCPUs (AMD EPYC).", "r²SCAN single point at another spin, in VASP, in the small cell (66 atoms): 149 s on 32 vCPUs (AMD EPYC)."]}